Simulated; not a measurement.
{"formula": "V6MoIr", "space_group": "Amm2", "property": "orbital make-up of the electronic states", "method": {"name": "r²SCAN, with Löwdin's projections of the states", "program": "our DFT code", "known_error": "In our tests on 61 crystals, our DFT code and VASP agreed within 0.05 eV on a centre and 1 point on a share nine times in ten, but another choice of orbitals often changes a share by 10 to 60% of itself, and typically moves a centre by 0.1 eV, or by 0.3 for an early metal's d and 0.7 for a metal's p."}, "notes": ["Our DFT code projects the states on free atoms' orbitals, made orthogonal by Löwdin's method, and our own script averages over energy, so counts and shares are approximate.", "A shell's centre is the mean energy of the middle 80% of its filled states, over all its element's atoms, and its marks are the means around their 10% and 90% points. Its count includes its share of the bonds, so a formally empty shell has one too.", "Energies are from the Fermi level, and states are counted down to −12 eV, or −17 for V 3d and Mo 4d. A shell may have gaps between its marks, so its centre is a mean and needn't be a level. Weight in a distant band can pull a mark far out, and the centre too.", "Densities of states are of both spins, and are converged to about 5%, except beside narrow peaks and in dips. Those at the Fermi level are averaged over about 0.1 eV, so beside a steep edge they take in its tail.", "The rest of the states lies in shells that aren't named, such as most elements' outer s, or in no orbital, as between the atoms. Most metals' empty p shells aren't projected on, so their neighbours' counts and shares take in part of that weight.", "These states are calculated without spin–orbit coupling, which would split Ir 5d."], "values": {"filled_shells": {"V 3d": {"electrons_per_atom": 3.9, "centre_eV": -1.57, "lower_mark_eV": -3.8, "upper_mark_eV": -0.3}, "Mo 4d": {"electrons_per_atom": 5.5, "centre_eV": -2.28, "lower_mark_eV": -4.3, "upper_mark_eV": -0.8}, "Ir 5d": {"electrons_per_atom": 7.8, "centre_eV": -3.96, "lower_mark_eV": -4.8, "upper_mark_eV": -2.0}}, "states_at_the_fermi_level_per_eV_per_atom": 0.77, "mean_states_per_eV_per_atom_in_ranges_from_the_fermi_level": {"−1.5 to 0 eV": 1.38, "−0.3 to 0 eV": 1.19, "0 to 0.3 eV": 0.49, "0 to 1.5 eV": 0.84}, "shares_at_the_fermi_level_percent": {"V 3d": 76, "Mo 4d": 6, "Ir 5d": 3, "the rest": 15}, "states_at_the_fermi_level_per_eV_per_atom_of_its_element": {"V 3d": 0.78, "Mo 4d": 0.36, "Ir 5d": 0.2}}, "structure": {"cell": {"a": 4.232, "b": 6.012, "c": 8.483}, "sites": [["V", "2a", 0, 0, 0], ["V", "2b", 0.5, 0, 0.2436], ["V", "4d", 0, 0.2439, 0.247], ["V", "4e", 0.5, 0.2482, 0.997], ["Mo", "2a", 0, 0, 0.4964], ["Ir", "2b", 0.5, 0, 0.7502]], "relaxed_in": "r²SCAN", "starting_structure": "a guess, made by putting other elements into another crystal's structure, and relaxing or resizing it with learned potentials"}, "ground_state": {"method": "r²SCAN", "program": "our DFT code", "energy_above_hull_meV_per_atom": 4, "magnetic_order": "none"}, "notes_on_the_results": {"notes": ["Within 1.5 eV of the Fermi level the density of states, per eV and atom and averaged over about 0.1 eV, is highest (1.54) at +1.15 eV. Within 1.5 eV of the Fermi level it is lowest (0.40) at +0.25 eV."]}, "run_times": {"this_property": ["Our DFT code, r²SCAN single point with density of states (8 atoms, 441 k-points, 3,136-point k-mesh for the density of states): 46 s on 16 vCPUs (AMD EPYC)."]}}